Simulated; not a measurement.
{"formula": "Y3BiO3", "space_group": "C2/m", "property": "dielectric response", "method": {"name": "r²SCAN perturbation theory, at 0 K", "program": "dft", "known_error": "In our tests against measurements, in r²SCAN, electronic permittivities of main-group and closed-shell compounds were typically 4% too high (65 crystals), and static ones from 20 to 40 were 16% off (20, mostly measured at room temperature)."}, "notes": ["In our tests on crystals that have gaps under 1.5 eV and no Pb or Bi, the electronic permittivity was up to 40% off.", "The indices and the reflectance, at normal incidence, hold well below the gap and above the vibrations, and the polarisability is by Clausius and Mossotti's relation. A single permittivity is a mean over directions, and the single index and the reflectance follow from the mean electronic permittivity. The principal indices are listed lowest first, and the birefringence is their spread.", "Tensors have x along a and y in the plane of a and b, and a Born tensor is that of the atom at its site's listed position, with a row for each direction of the field. An element's sites are numbered in the structure's order.", "The listed frequencies are harmonic, at Γ and transverse, with each degenerate set given once. Stability away from Γ wasn't calculated."], "caution": "Some of these results are doubtful; see the notes after them.", "structure": {"cell": {"a": 13.114, "b": 3.897, "c": 11.737, "beta": 118.43}, "sites": [["Y", "4i", 0.1221, 0, 0.4403], ["Y", "4i", 0.1291, 0, 0.9038], ["Y", "4i", 0.3459, 0, 0.795], ["Bi", "4i", 0.3815, 0, 0.3197], ["O", "4i", 0.0623, 0, 0.1911], ["O", "4i", 0.3108, 0, 0.5922], ["O", "4i", 0.3374, 0, 0.9857]], "relaxed_in": "r²SCAN", "starting_structure": "a guess, made by putting other elements into another crystal's structure, and relaxing or resizing it with learned potentials"}, "values": {"static_permittivity": 26.1, "electronic_permittivity": 8.96, "ionic_permittivity": 17.2, "refractive_index": 2.99, "principal_refractive_indices": [2.579, 2.774, 3.541], "birefringence": 0.962, "reflectance_below_the_gap": 0.249, "electronic_polarisability_Å3_per_formula_unit": 22.9, "static_permittivity_tensor": [[21.1, 0, -1.3], [0, 29.4, 0], [-1.3, 0, 27.9]], "electronic_permittivity_tensor": [[6.7, 0, 0.22], [0, 12.5, 0], [0.22, 0, 7.65]], "born_charges_e": [{"site": "Y1", "mean": 3.99, "tensor": [[4.5, 0, 0.01], [0, 4.44, 0], [0.04, 0, 3.02]]}, {"site": "Y2", "mean": 4.27, "tensor": [[3.0, 0, 0.36], [0, 4.69, 0], [0.36, 0, 5.12]]}, {"site": "Y3", "mean": 4.25, "tensor": [[4.61, 0, -0.46], [0, 4.68, 0], [-0.16, 0, 3.46]]}, {"site": "Bi", "mean": -2.77, "tensor": [[-2.0, 0, -0.1], [0, -3.99, 0], [-0.08, 0, -2.32]]}, {"site": "O1", "mean": -3.14, "tensor": [[-4.09, 0, -0.21], [0, -3.25, 0], [-0.43, 0, -2.07]]}, {"site": "O2", "mean": -3.11, "tensor": [[-4.0, 0, 0.39], [0, -3.09, 0], [0.36, 0, -2.24]]}, {"site": "O3", "mean": -3.49, "tensor": [[-2.02, 0, 0.02], [0, -3.48, 0], [-0.09, 0, -4.97]]}], "infrared_active_frequencies_cm-1": [89, 95, 99, 100, 102, 140, 140, 160, 193, 245, 273, 355, 375, 390, 402, 407, 463, 517], "permittivity_that_each_adds": [3.05, 1.86, 0.01, 1.37, 1.08, 0.0, 1.51, 0.66, 0.67, 0.97, 0.48, 2.31, 0.24, 1.47, 1.1, 0.0, 0.26, 0.13], "other_optical_frequencies_cm-1": [58, 61, 83, 101, 110, 120, 136, 147, 156, 163, 193, 221, 289, 329, 366, 384, 385, 405, 459, 472, 529], "highest_polar_longitudinal_frequency_cm-1": 576}, "ground_state": {"method": "r²SCAN", "program": "dft", "energy_above_hull_meV_per_atom": 36, "magnetic_order": "none"}, "notes_on_the_results": {"notes": ["The k-mesh may be coarse for the vibrations. It wasn't refined further, since a small error in their forces would change the static permittivity by under 4%.", "The least direct gap is only 1.02 eV in r²SCAN, whose gaps are usually too narrow, and spin–orbit coupling is left out, so the electronic permittivity and the figures that follow from it may be far off.", "Of the 17.2 that the ions add to the mean permittivity, 3.05 comes from the vibration at 89 cm⁻¹ (kinetic energy 59% Bi and 37% Y), 2.31 from that at 355 cm⁻¹ (88% O and 12% Y) and 1.86 from that at 95 cm⁻¹ (60% Y and 38% Bi). The polar vibrations' mean frequency, weighted by what each adds and taken over inverse squares, is 130 cm⁻¹.", "The lowest optical vibration's kinetic energy is 57% Bi and 40% Y, and the highest one's 98% O.", "The structure's symmetry forbids piezoelectricity.", "The remaining notes are on the crystal's structure and ground state.", "In r²SCAN, a gap as narrow as this crystal's is often half the real one, or less."]}, "run_times": {"this_property": ["r²SCAN DFPT Γ-point phonons, permittivity and Born charges with their ground state (14 atoms, 108 k-points, 192-point k-mesh for the density and further k-points of its own for the field's response): 4.4 min on 16 vCPUs (AMD EPYC)."]}}